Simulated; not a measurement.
{"material": "P2₁3 ZrOS(110) on F-43m BP(110)", "family": "junctions of semiconductors and insulators", "design": {"substrate": "BP", "film": "ZrOS", "fit": 1}, "method": "One abrupt interface between two stoichiometric slabs in vacuum, at 0 K, with the film strained to the substrate. Indices are on the axes of each space group's standard setting. Each crystal was relaxed beforehand in r²SCAN+rVV10 in VASP. The learned potential PET-MAD ranked its faces and endings, and with D3 chose the arrangement, and but for magnetic metals and some other magnets set the film's thinning and inner displacements and each slab's far face, which DFT holds as they are. r²SCAN+rVV10 in our DFT code (PAW, 480 eV, dipole correction) relaxed up to 6 Å on each side of the interface, and the same atoms of each slab alone, for up to three pairs of endings. The values are those of the pair with the highest work of separation less the cost of its two cuts, which is the potential's less what the bare slabs gain in DFT. Band edges are those of the unstrained bulk crystals in HSE06, plus any spin–orbit shift from r²SCAN in VASP, lined up by the atoms' potentials in each slab's middle, and followed to the interface along any field there.", "check_against_measurements": {"summary": "The valence offsets were compared with published measurements on 103 pairs, whatever face was measured, and the conduction offsets on 40, many of them derived from measured gaps. They were 0.91 and 0.93 eV off (root mean square). Half of the valence offsets were within 0.38 eV, but 19 missed by over 1 eV, and the worst by 3.9 eV. Sorted afterwards, those with a face that is said to be made neutral by a partly filled plane, or with a warning of a field, did no better than predicting no change, and those with a gap of over 6 eV were about 1.2 eV off. The work and the dipole are unchecked. About a fifth of the library was added after this comparison: most of its magnets, ordered alloys and semimetals, every crystal of over 24 atoms, and those with Pr, Nd or a noble gas.", "properties": {"valence offset": {"bar": "missed, with a mean error in a change of 0.92 eV, against a bar of 0.35 and 1.76 for predicting no change", "least_change_taken_as_resolved": "0.95 eV"}, "conduction offset": {"bar": "missed, with a mean error in a change of 0.70 eV, against a bar of 0.35 and 1.42 for predicting no change", "least_change_taken_as_resolved": "0.95 eV"}}}, "known_limit": "Our DFT code often warns that a k-mesh, which is shifted off Γ, lacks the crystal's symmetry. For 107 bulk crystals with that warning, the HSE06 gaps were within 0.1 eV of VASP's. Its effect on the slabs is untested.", "warnings": ["Nothing tests how far the two crystals would react in time, or whether this interface could be grown. Other faces, endings or oxygen contents can give very different values."], "substrate": {"formula": "BP", "space_group": "F-43m", "lattice_lengths_A": [4.527, 4.527, 4.527], "face": "(110)", "cells_in_the_ending": 1, "outer_planes_before_relaxing": "BP, BP at 1.6 Å", "on_the_relaxed_bare_face": "each element's outermost atom lies at a depth of 0.0 Å for P and 0.5 Å for B", "hse06_gap_eV": 1.95, "r2scan_rvv10_gap_without_spin_orbit_coupling_eV": 1.38, "spin_orbit_coupling_included": false, "bare_ionisation_energy_eV": 6.09, "bare_electron_affinity_eV": 4.14}, "film": {"formula": "ZrOS", "space_group": "P2_13", "lattice_lengths_A": [5.708, 5.708, 5.708], "face": "(110)", "cells_in_the_ending": 1, "outer_planes_before_relaxing": "S, ZrOS at 0.7 Å, ZrO at 1.3 Å, ZrO at 2.0 Å", "on_the_relaxed_bare_face": "each element's outermost atom lies at a depth of 0.0 Å for S, 0.8 Å for O and 0.9 Å for Zr", "note": "The lattice lengths are the unstrained crystal's, and the bare levels the strained film's.", "hse06_gap_eV": 3.48, "r2scan_rvv10_gap_without_spin_orbit_coupling_eV": 2.82, "spin_orbit_coupling_included": true, "bare_ionisation_energy_eV": 7.27, "bare_electron_affinity_eV": 3.79}, "fit": "1 cell of ZrOS(110) on 3 of BP(110), with [001] along [1-1-2], in 43.5 Å² and 144 atoms; the film is strained by −2.9% and −2.9% in the plane and +3.0% along its normal", "values": {"valence_offset_eV": -1.66, "conduction_offset_eV": -0.13, "work_of_separation_J_per_m2": 1.13, "shortest_distance_across_A": 1.96, "interface_dipole_eV": -0.48, "alignment": "between types I and II, as the two conduction edges are nearly level"}, "standard_errors": {}, "definitions": {"valence_offset_eV": "The film's valence edge less the substrate's.", "conduction_offset_eV": "The film's conduction edge less the substrate's.", "work_of_separation_J_per_m2": "The energy to part the interface into two relaxed slabs, with the film still strained.", "shortest_distance_across_A": "The shortest distance between an atom of the substrate and one of the film.", "interface_dipole_eV": "How far joining raises the film's levels against the substrate's, from where a common vacuum level puts them."}, "search": ["the learned potential PET-MAD, with D3's dispersion, relaxed 32 placings, and has a work of separation of 1.22 J/m² for this one", "BP ends, before relaxing and in one cell of its face, in BP, BP at 1.6 Å", "ZrOS ends, before relaxing and in one cell of its face, in S, ZrOS at 0.7 Å, ZrO at 1.3 Å, ZrO at 2.0 Å", "ZrOS is chiral, and the search may have laid it in either hand"], "other_endings": [], "bonding": "shortest distance across 1.96 Å (S–B, the film's atom first); contacts within 1.17 times their covalent radii and 0.7 Å of both atoms' shortest: S–B 2.3 per nm² at 1.96 Å, S–P 2.3 per nm² at 2.08 Å, Zr–B 2.3 per nm² at 2.38 Å, Zr–P 2.3 per nm² at 2.93 Å", "structure": {"cell_A": [[3.201, 4.527, 0.0], [-6.402, 4.527, 0.0], [0.0, 0.0, 56.0]], "symbols": "B P B P B P B P B P B P B P B P B P B P B P B P B P B P B P B P B P B P B P B P B P B P B P B P B P B P B P B P B P B P B P B P B P B P B P B P B P B P B P B P B P B P S Zr O S Zr O O Zr Zr O S S S Zr O S Zr O O Zr Zr O S S S Zr O S Zr O O Zr Zr O S S S Zr O S Zr O O Zr Zr O S S S Zr O S Zr O O Zr Zr O S S", "substrate_atoms": 84, "positions_from_the_learned_potential_A": [[-1.6, 6.56, 7.16], [-3.2, 5.61, 6.69], [-3.2, 4.53, 8.41], [-4.8, 3.43, 8.43], [-1.6, 6.79, 10.04], [-3.2, 5.66, 10.03], [-3.2, 4.53, 11.63], [-1.6, 7.92, 11.63], [-1.6, 6.79, 13.23], [-3.2, 5.66, 13.23], [-3.2, 4.53, 14.83], [-4.8, 3.4, 14.83], [-1.6, 6.79, 16.43], [-3.2, 5.66, 16.43], [-3.2, 4.53, 18.04], [-4.8, 3.4, 18.04], [-1.6, 6.79, 19.64], [-3.2, 5.66, 19.64], [-3.2, 4.53, 21.24], [-4.8, 3.4, 21.24], [-1.6, 6.79, 22.83], [-3.2, 5.67, 22.83], [-3.19, 4.52, 24.41], [-4.8, 3.4, 24.41], [-1.58, 6.78, 25.99], [-3.19, 5.7, 26.01], [-3.11, 4.36, 27.33], [-4.79, 3.5, 27.5], [-4.8, 6.56, 7.16], [0.0, 1.09, 6.69], [0.0, 0.0, 8.41], [1.6, 3.43, 8.43], [-4.8, 6.79, 10.04], [0.0, 1.13, 10.03], [0.0, 0.0, 11.63], [1.6, 3.4, 11.63], [1.6, 2.26, 13.23], [-0.0, 1.13, 13.23], [0.0, 0.0, 14.83], [1.6, 3.4, 14.83], [1.6, 2.26, 16.43], [-0.0, 1.13, 16.43], [0.0, 0.0, 18.04], [1.6, 3.4, 18.04], [1.6, 2.26, 19.64], [-0.0, 1.13, 19.64], [0.0, 0.0, 21.24], [1.6, 3.4, 21.24], [1.6, 2.26, 22.83], [-0.0, 1.13, 22.84], [3.19, 4.52, 24.45], [1.59, 3.39, 24.44], [1.58, 2.24, 26.02], [-0.02, 1.15, 26.06], [3.14, 4.51, 27.63], [1.61, 3.3, 27.65], [-1.6, 2.03, 7.16], [0.0, 5.61, 6.69], [0.0, 4.53, 8.41], [-1.6, 3.43, 8.43], [-1.6, 2.26, 10.04], [0.0, 5.66, 10.03], [-0.0, 4.53, 11.63], [-1.6, 3.4, 11.63], [-1.6, 2.26, 13.23], [-0.0, 5.66, 13.23], [-0.0, 4.53, 14.83], [-1.6, 3.4, 14.83], [-1.6, 2.26, 16.43], [-0.0, 5.66, 16.43], [-0.0, 4.53, 18.04], [-1.6, 3.4, 18.04], [-1.6, 2.26, 19.64], [-0.0, 5.66, 19.64], [-0.0, 4.53, 21.24], [-1.6, 3.4, 21.24], [-1.6, 2.26, 22.84], [0.0, 5.66, 22.84], [-0.0, 4.52, 24.44], [-1.6, 3.39, 24.44], [-1.62, 2.26, 26.05], [0.01, 5.63, 26.08], [0.03, 4.45, 27.6], [-1.59, 3.36, 27.75], [-4.98, 6.19, 49.31], [-0.65, 2.64, 48.35], [-2.47, 7.86, 48.51], [-1.67, 4.73, 49.07], [-3.9, 3.95, 47.97], [-2.67, 2.2, 47.92], [0.66, 3.68, 47.27], [-3.82, 7.36, 47.2], [0.22, 5.46, 46.36], [-3.73, 5.41, 46.54], [-0.42, 0.91, 46.39], [-1.52, 7.3, 45.77], [-1.52, 3.88, 45.11], [-3.85, 4.96, 44.46], [0.66, 5.72, 44.35], [1.7, 2.82, 44.42], [-0.64, 1.71, 43.79], [-5.71, 4.69, 43.6], [-2.55, 5.85, 43.1], [-0.64, 5.11, 42.9], [-2.94, 7.69, 42.25], [-0.52, 3.14, 42.31], [-3.59, 3.17, 42.28], [1.7, 5.04, 41.62], [-4.69, 6.16, 40.9], [-0.64, 2.66, 40.27], [-2.53, 7.96, 40.22], [-1.49, 5.07, 40.25], [-3.84, 3.97, 39.63], [-2.51, 2.42, 39.44], [0.65, 3.59, 38.94], [-3.85, 7.37, 38.74], [0.26, 5.43, 38.1], [-3.72, 5.41, 38.15], [-0.39, 0.9, 38.12], [-1.5, 7.3, 37.46], [-1.49, 3.89, 36.74], [-3.84, 4.93, 36.11], [0.67, 5.69, 36.06], [1.71, 2.81, 36.09], [-0.64, 1.71, 35.47], [-5.71, 4.69, 35.28], [-2.55, 5.85, 34.78], [-0.65, 5.14, 34.62], [-2.96, 7.69, 33.92], [-0.53, 3.17, 34.03], [-3.58, 3.16, 33.95], [1.68, 5.02, 33.26], [-4.74, 6.07, 32.63], [-0.63, 2.68, 32.07], [-2.59, 7.88, 31.84], [-1.44, 5.08, 31.93], [-3.84, 3.87, 31.35], [-2.34, 2.45, 30.97], [0.59, 3.42, 30.59], [-3.92, 7.11, 30.41], [0.38, 5.29, 29.85], [-3.77, 5.19, 29.91], [-0.29, 0.64, 29.45], [-1.57, 6.87, 29.22]], "relaxed_positions_A": [[-1.6, 6.56, 7.16], [-3.2, 5.61, 6.69], [-3.2, 4.53, 8.41], [-4.8, 3.43, 8.43], [-1.6, 6.79, 10.04], [-3.2, 5.66, 10.03], [-3.2, 4.53, 11.63], [-1.6, 7.92, 11.63], [-1.6, 6.79, 13.23], [-3.2, 5.66, 13.23], [-3.2, 4.53, 14.83], [-4.8, 3.4, 14.83], [-1.6, 6.79, 16.43], [-3.2, 5.66, 16.43], [-3.2, 4.53, 18.04], [-4.8, 3.4, 18.04], [-1.6, 6.79, 19.64], [-3.2, 5.66, 19.64], [-3.2, 4.53, 21.24], [-4.8, 3.4, 21.24], [-1.6, 6.79, 22.83], [-3.2, 5.67, 22.83], [-3.19, 4.52, 24.41], [-4.8, 3.41, 24.42], [-1.58, 6.78, 26.0], [-3.19, 5.7, 26.01], [-3.1, 4.36, 27.34], [-4.79, 3.49, 27.51], [-4.8, 6.56, 7.16], [0.0, 1.09, 6.69], [0.0, 0.0, 8.41], [1.6, 3.43, 8.43], [-4.8, 6.79, 10.04], [0.0, 1.13, 10.03], [0.0, 0.0, 11.63], [1.6, 3.4, 11.63], [1.6, 2.26, 13.23], [0.0, 1.13, 13.23], [0.0, 0.0, 14.83], [1.6, 3.4, 14.83], [1.6, 2.26, 16.43], [0.0, 1.13, 16.43], [0.0, 0.0, 18.04], [1.6, 3.4, 18.04], [1.6, 2.26, 19.64], [0.0, 1.13, 19.64], [0.0, 0.0, 21.24], [1.6, 3.4, 21.24], [1.6, 2.27, 22.84], [-0.0, 1.13, 22.85], [3.19, 4.53, 24.46], [1.59, 3.39, 24.45], [1.59, 2.24, 26.03], [-0.01, 1.15, 26.08], [3.14, 4.5, 27.66], [1.62, 3.29, 27.67], [-1.6, 2.03, 7.16], [0.0, 5.61, 6.69], [0.0, 4.53, 8.41], [-1.6, 3.43, 8.43], [-1.6, 2.26, 10.04], [0.0, 5.66, 10.03], [0.0, 4.53, 11.63], [-1.6, 3.4, 11.63], [-1.6, 2.26, 13.23], [0.0, 5.66, 13.23], [0.0, 4.53, 14.83], [-1.6, 3.4, 14.83], [-1.6, 2.26, 16.43], [0.0, 5.66, 16.43], [0.0, 4.53, 18.04], [-1.6, 3.4, 18.04], [-1.6, 2.26, 19.64], [0.0, 5.66, 19.64], [0.0, 4.53, 21.24], [-1.6, 3.4, 21.24], [-1.6, 2.27, 22.84], [0.0, 5.66, 22.84], [0.0, 4.54, 24.44], [-1.59, 3.39, 24.46], [-1.62, 2.28, 26.07], [0.02, 5.64, 26.08], [0.05, 4.5, 27.62], [-1.57, 3.38, 27.81], [-5.03, 6.1, 49.32], [-0.71, 2.56, 48.36], [-2.52, 7.78, 48.52], [-1.72, 4.65, 49.08], [-3.95, 3.86, 47.98], [-2.72, 2.12, 47.93], [0.6, 3.6, 47.28], [-3.88, 7.28, 47.21], [0.16, 5.37, 46.37], [-3.79, 5.32, 46.55], [-0.48, 0.83, 46.4], [-1.58, 7.21, 45.78], [-1.57, 3.8, 45.12], [-3.91, 4.88, 44.47], [0.6, 5.63, 44.36], [1.64, 2.73, 44.43], [-0.7, 1.63, 43.8], [-5.77, 4.6, 43.61], [-2.61, 5.77, 43.1], [-0.7, 5.02, 42.9], [-3.0, 7.61, 42.26], [-0.57, 3.06, 42.32], [-3.65, 3.08, 42.29], [1.65, 4.95, 41.63], [-4.75, 6.07, 40.91], [-0.7, 2.58, 40.28], [-2.59, 7.87, 40.23], [-1.55, 4.99, 40.26], [-3.9, 3.89, 39.64], [-2.57, 2.34, 39.45], [0.6, 3.5, 38.95], [-3.9, 7.29, 38.75], [0.2, 5.34, 38.11], [-3.77, 5.32, 38.16], [-0.45, 0.82, 38.13], [-1.55, 7.22, 37.47], [-1.55, 3.81, 36.75], [-3.9, 4.84, 36.12], [0.61, 5.61, 36.07], [1.65, 2.73, 36.1], [-0.7, 1.63, 35.48], [-5.77, 4.6, 35.29], [-2.61, 5.77, 34.79], [-0.71, 5.05, 34.61], [-3.0, 7.6, 33.9], [-0.58, 3.08, 34.05], [-3.64, 3.08, 33.97], [1.64, 4.95, 33.28], [-4.78, 6.0, 32.64], [-0.67, 2.62, 32.06], [-2.62, 7.8, 31.85], [-1.49, 5.02, 31.96], [-3.88, 3.82, 31.33], [-2.39, 2.39, 31.02], [0.56, 3.38, 30.62], [-3.97, 7.07, 30.38], [0.33, 5.24, 29.86], [-3.79, 5.15, 29.91], [-0.31, 0.59, 29.5], [-1.6, 6.83, 29.22]], "largest_force_eV_per_A": 0.034}, "run_times": ["structure search with the learned potential PET-MAD and D3 (144 atoms): 593 s on 16 vCPUs (AMD EPYC).", "r²SCAN+rVV10 potentials and edges of a bulk crystal in our DFT code, 2 runs (2 to 12 atoms): 5 to 6 s each on 16 vCPUs (AMD EPYC, Intel Xeon).", "HSE06 band edges of a bulk crystal in our DFT code, 2 runs (2 to 12 atoms): 7 to 12 s each on 16 vCPUs (AMD EPYC, Intel Xeon).", "r²SCAN+rVV10 relaxation of a slab in our DFT code, 3 runs (60 to 144 atoms): 60 to 487 s each on 16 vCPUs (AMD EPYC, Intel Xeon).", "r²SCAN+rVV10 single point of a slab in our DFT code, 3 runs (60 to 144 atoms): 25 to 142 s each on 16 vCPUs (AMD EPYC, Intel Xeon)."]}